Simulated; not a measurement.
{"material": "I4₁/amd WB(001) on Fm-3m AgBr(100)", "family": "metals on semiconductors and insulators", "design": {"substrate": "AgBr", "film": "WB", "fit": 1}, "method": "One abrupt interface between two stoichiometric slabs in vacuum, at 0 K, with the film strained to the substrate. Indices are on the axes of each space group's standard setting. Each crystal was relaxed beforehand in r²SCAN+rVV10 in VASP. The learned potential PET-MAD ranked its faces and endings, and with D3 chose the arrangement, and but for magnetic metals and some other magnets set the film's thinning and inner displacements and each slab's far face, which DFT holds as they are. r²SCAN+rVV10 in our DFT code (PAW, 480 eV, dipole correction) relaxed up to 6 Å on each side of the interface, and the same atoms of each slab alone, for up to three pairs of endings. The values are those of the pair with the highest work of separation less the cost of its two cuts, which is the potential's less what the bare slabs gain in DFT. Band edges are those of the unstrained bulk crystals in HSE06, plus any spin–orbit shift from r²SCAN in VASP, lined up by the atoms' potentials in each slab's middle, and followed to the interface along any field there.", "check_against_measurements": {"summary": "The barriers were compared with published measurements on 249 pairs, whatever face was measured and with a pair's two barriers related by its measured gap, and were 0.45 eV off for electrons and 0.53 for holes (root mean square), with the largest misses on wide gaps. Their differences between two substrates under one metal beat predicting none, though for electrons only narrowly without the gaps of over 5 eV, but those between two metals on one substrate didn't: they were 0.44 eV off against 0.38, though 70% of those measured at 0.2 eV or more had the right sign. The works were compared with those of 62 pairs, mostly from liquid drops on ceramics or glass and then raised by 28% (the median by which the solid metals' calculated surface energies exceed their liquids' measured surface tensions), and were 0.76 J/m² too high on average, most of all on nitrides, SiC and diamond, and their differences were worse than predicting none (1.04 against 0.54 J/m²). The dipole is unchecked. Where two metals' barriers were calculated to differ by 0.65 eV or more, the measured difference was typically a third of that, so a ranking of metals is the calculation's, and may not hold in real contacts. The 25 electron barriers that were calculated at 0.6 eV or less, with 1.5 eV or more for holes, were 0.5 eV too low on average. About a fifth of the library was added after this comparison: most of its magnets, ordered alloys and semimetals, every crystal of over 24 atoms, and those with Pr, Nd or a noble gas. Eleven electron barriers with those metals, seven of them Cr's, were then 0.77 eV off, or 0.43 without Cr on BN, which was 2.2 eV too low. Three more were stopped unfinished.", "properties": {"electron barrier": {"bar": "missed, with an error in a change of substrate of 0.63 eV, against a bar of 0.40 and 1.31 for predicting no change", "least_change_taken_as_resolved": "0.65 eV"}, "hole barrier": {"bar": "missed, with an error in a change of substrate of 0.80 eV, against a bar of 0.40 and 1.71 for predicting no change", "least_change_taken_as_resolved": "0.8 eV"}}, "failed": {"a barrier's change between two metals on one substrate": "an error of 0.44 eV, against a bar of 0.40 and 0.38 for predicting no change", "work of separation": "an error in a change of 1.04 J/m², against a bar of 0.45 and 0.54 for predicting no change"}}, "known_limit": "Against measurements of liquid metals on crystals with a gap, this method's works of separation did worse than predicting no change. They are those of ideal, clean faces, and can be many times the measured ones, above all on diamond, SiC and nitrides. Our DFT code often warns that a k-mesh, which is shifted off Γ, lacks the crystal's symmetry. For 107 bulk crystals with that warning, the HSE06 gaps were within 0.1 eV of VASP's. Its effect on the slabs is untested.", "warnings": ["Nothing tests how far the two crystals would react in time, or whether this interface could be grown. Other faces, endings or oxygen contents can give very different values."], "caution": "Some of these results are doubtful; see the notes after them.", "substrate": {"formula": "AgBr", "space_group": "Fm-3m", "lattice_lengths_A": [5.74, 5.74, 5.74], "face": "(100)", "cells_in_the_ending": 1, "outer_planes_before_relaxing": "AgBr, AgBr at 2.9 Å", "on_the_relaxed_bare_face": "each element's outermost atom lies at a depth of 0.0 Å for Br and 0.4 Å for Ag", "hse06_gap_eV": 1.94, "r2scan_rvv10_gap_without_spin_orbit_coupling_eV": 1.24, "spin_orbit_coupling_included": true, "bare_ionisation_energy_eV": 6.05, "bare_electron_affinity_eV": 4.11}, "film": {"formula": "WB", "space_group": "I4_1/amd", "lattice_lengths_A": [3.123, 3.123, 16.836], "face": "(001)", "cells_in_the_ending": 1, "outer_planes_before_relaxing": "B, W at 0.7 Å, W at 2.5 Å", "on_the_relaxed_bare_face": "each element's outermost atom lies at a depth of 0.0 Å for B and 0.4 Å for W", "note": "The lattice lengths are the unstrained crystal's, and the bare levels the strained film's.", "bare_work_function_eV": 4.67}, "fit": "8 cells of WB(001) on 5 of AgBr(100), with [110] along [01-3], in 82.4 Å² and 176 atoms; the film is strained by +2.7% and +2.7% in the plane and −1.8% along its normal", "values": {"electron_barrier_eV": 0.87, "hole_barrier_eV": 1.07, "work_of_separation_J_per_m2": 1.21, "shortest_distance_across_A": 2.21, "interface_dipole_eV": -0.31}, "standard_errors": {}, "definitions": {"electron_barrier_eV": "The substrate's conduction edge less the Fermi level.", "hole_barrier_eV": "The Fermi level less the substrate's valence edge.", "work_of_separation_J_per_m2": "The energy to part the interface into two relaxed slabs, with the film still strained.", "shortest_distance_across_A": "The shortest distance between an atom of the substrate and one of the film.", "interface_dipole_eV": "How far joining raises the film's levels against the substrate's, from where a common vacuum level puts them."}, "search": ["the learned potential PET-MAD, with D3's dispersion, relaxed 32 placings, and has a work of separation of 1.15 J/m² for this one", "AgBr ends, before relaxing and in one cell of its face, in AgBr, AgBr at 2.9 Å", "WB ends, before relaxing and in one cell of its face, in B, W at 0.7 Å, W at 2.5 Å"], "other_endings": [], "bonding": "shortest distance across 2.21 Å (B–Ag, the film's atom first); contacts within 1.17 times their covalent radii and 0.7 Å of both atoms' shortest: B–Ag 7.3 per nm² at 2.21–2.59 Å, W–Br 3.6 per nm² at 2.76–2.82 Å, W–Ag 4.9 per nm² at 2.81–2.95 Å", "structure": {"cell_A": [[4.059, 8.117, 0.0], [-8.117, 4.059, 0.0], [0.0, 0.0, 48.0]], "symbols": "Ag Br Ag Br Ag Br Ag Br Ag Br Ag Br Ag Br Ag Br Ag Br Ag Br Ag Br Ag Br Ag Br Ag Br Ag Br Ag Br Ag Br Ag Br Ag Br Ag Br Ag Br Ag Br Ag Br Ag Br Ag Br Ag Br Ag Br Ag Br Ag Br Ag Br Ag Br Ag Br Ag Br Ag Br Ag Br Ag Br Ag Br Ag Br Ag Br Ag Br B W W B B W W B B W W B B W W B B W W B B W W B B W W B B W W B B W W B B W W B B W W B B W W B B W W B B W W B B W W B B W W B B W W B B W W B B W W B B W W B B W W B B W W B B W W B B W W B", "substrate_atoms": 80, "positions_from_the_learned_potential_A": [[-2.03, 6.1, 7.24], [-4.06, 4.08, 6.94], [-4.05, 4.07, 9.8], [-2.02, 6.1, 10.01], [-2.03, 6.09, 12.83], [-4.06, 4.06, 12.83], [-4.06, 4.06, 15.7], [-2.03, 6.09, 15.7], [-2.03, 6.09, 18.57], [-4.06, 4.06, 18.57], [-4.06, 4.06, 21.44], [-2.03, 6.09, 21.44], [-1.89, 6.12, 24.16], [-4.04, 4.04, 24.16], [-4.44, 4.12, 28.18], [-2.7, 6.03, 26.74], [-2.03, 10.16, 7.24], [-4.06, 8.13, 6.94], [-4.05, 8.13, 9.8], [-2.02, 10.16, 10.01], [-2.03, 10.15, 12.83], [-4.06, 8.12, 12.83], [-4.06, 8.12, 15.7], [-2.03, 10.15, 15.7], [-2.03, 10.15, 18.57], [-4.06, 8.12, 18.57], [-4.06, 8.12, 21.44], [-2.03, 10.15, 21.44], [-2.24, 10.15, 24.11], [-4.2, 8.12, 24.26], [-2.58, 8.27, 28.19], [-1.65, 10.34, 26.69], [-6.09, 6.1, 7.24], [-0.0, 0.02, 6.94], [-8.11, 4.07, 9.8], [-6.08, 6.1, 10.01], [-6.09, 6.09, 12.83], [0.0, 0.0, 12.83], [0.0, 0.0, 15.7], [-6.09, 6.09, 15.7], [-6.09, 6.09, 18.57], [0.0, 0.0, 18.57], [0.0, 0.0, 21.44], [-6.09, 6.09, 21.44], [-6.05, 6.05, 24.49], [-0.02, 0.17, 24.36], [-3.49, 11.82, 28.05], [-6.79, 6.42, 27.65], [2.03, 6.1, 7.24], [-0.0, 4.08, 6.94], [0.01, 4.07, 9.8], [2.04, 6.1, 10.01], [2.03, 6.09, 12.83], [0.0, 4.06, 12.83], [0.0, 4.06, 15.7], [2.03, 6.09, 15.7], [2.03, 6.09, 18.57], [0.0, 4.06, 18.57], [0.0, 4.06, 21.44], [2.03, 6.09, 21.44], [2.08, 6.09, 24.56], [-0.0, 4.01, 24.42], [-1.21, 4.34, 28.11], [2.67, 5.95, 27.4], [-2.03, 2.05, 7.24], [-0.0, 8.13, 6.94], [0.01, 8.13, 9.8], [-2.02, 2.04, 10.01], [-2.03, 2.03, 12.83], [0.0, 8.12, 12.83], [0.0, 8.12, 15.7], [-2.03, 2.03, 15.7], [-2.03, 2.03, 18.57], [0.0, 8.12, 18.57], [0.0, 8.12, 21.44], [-2.03, 2.03, 21.44], [-2.07, 2.1, 24.52], [0.14, 8.03, 24.43], [0.19, 7.18, 28.07], [-2.13, 1.52, 27.65], [-0.91, 3.42, 41.06], [-2.94, 4.43, 40.59], [-0.9, 3.42, 38.8], [-1.92, 1.39, 38.19], [-2.43, 2.92, 37.1], [-4.46, 3.93, 36.43], [-2.42, 2.91, 34.69], [-0.4, 1.89, 34.02], [-1.91, 1.39, 32.93], [-3.93, 2.4, 32.34], [-1.94, 1.41, 30.4], [-3.97, 2.42, 30.09], [1.12, 7.48, 41.06], [-0.91, 8.49, 40.59], [1.12, 7.48, 38.8], [0.11, 5.45, 38.19], [-0.4, 6.97, 37.1], [-2.43, 7.99, 36.43], [-0.4, 6.97, 34.69], [1.63, 5.96, 34.02], [0.11, 5.45, 32.94], [-1.92, 6.47, 32.35], [0.11, 5.45, 30.54], [-1.92, 6.47, 30.09], [0.11, 0.38, 41.06], [-1.92, 1.39, 40.59], [0.11, 0.38, 38.8], [3.15, 6.47, 38.19], [2.65, 7.99, 37.1], [0.62, 9.0, 36.43], [2.65, 7.98, 34.69], [-3.45, 11.03, 34.01], [3.15, 6.46, 32.91], [1.13, 7.49, 32.32], [3.13, 6.43, 30.42], [1.12, 7.48, 30.09], [-4.97, 5.45, 41.06], [1.12, 2.41, 40.59], [-4.96, 5.45, 38.8], [-5.98, 3.42, 38.19], [-6.49, 4.94, 37.1], [-0.4, 1.9, 36.43], [-6.5, 4.94, 34.69], [-4.46, 3.93, 34.03], [-5.99, 3.42, 32.93], [0.1, 0.38, 32.3], [-5.98, 3.42, 30.54], [0.1, 0.38, 30.08], [2.13, 4.44, 41.06], [0.11, 5.45, 40.59], [2.14, 4.44, 38.8], [1.12, 2.41, 38.19], [0.62, 3.93, 37.1], [-1.41, 4.94, 36.43], [0.61, 3.92, 34.69], [-5.47, 6.97, 34.04], [1.12, 2.4, 32.93], [-0.9, 3.4, 32.31], [1.17, 2.43, 30.4], [-0.89, 3.43, 30.08], [-2.94, 9.51, 41.06], [3.15, 6.46, 40.59], [-2.93, 9.51, 38.8], [-3.95, 7.48, 38.19], [-4.46, 9.0, 37.1], [1.63, 5.96, 36.43], [-4.46, 9.01, 34.69], [-2.43, 7.99, 34.03], [-3.96, 7.48, 32.95], [2.13, 4.42, 32.34], [-3.96, 7.47, 30.56], [2.14, 4.43, 30.1], [-3.95, 2.41, 41.06], [-5.98, 3.42, 40.59], [-3.95, 2.41, 38.8], [-0.91, 8.5, 38.19], [-1.41, 10.02, 37.1], [-3.44, 11.03, 36.43], [-1.42, 10.02, 34.69], [0.62, 9.0, 34.03], [-0.91, 8.5, 32.95], [-2.95, 9.5, 32.32], [-0.9, 8.5, 30.55], [-2.93, 9.51, 30.05], [-1.92, 6.46, 41.06], [-3.95, 7.48, 40.59], [-1.92, 6.46, 38.8], [-2.94, 4.44, 38.19], [-3.44, 5.96, 37.1], [-5.47, 6.97, 36.43], [-3.44, 5.95, 34.7], [-1.41, 4.94, 34.02], [-2.93, 4.43, 32.95], [-4.98, 5.45, 32.33], [-2.92, 4.46, 30.56], [-4.93, 5.45, 30.07]], "relaxed_positions_A": [[-2.03, 6.1, 7.24], [-4.06, 4.08, 6.94], [-4.05, 4.07, 9.8], [-2.02, 6.1, 10.01], [-2.03, 6.09, 12.83], [-4.06, 4.06, 12.83], [-4.06, 4.06, 15.7], [-2.03, 6.09, 15.7], [-2.03, 6.09, 18.57], [-4.06, 4.06, 18.57], [-4.06, 4.06, 21.44], [-2.03, 6.09, 21.44], [-1.95, 6.1, 24.16], [-4.04, 4.01, 24.16], [-4.41, 4.11, 28.16], [-2.77, 5.96, 26.81], [-2.03, 10.16, 7.24], [-4.06, 8.13, 6.94], [-4.05, 8.13, 9.8], [-2.02, 10.16, 10.01], [-2.03, 10.15, 12.83], [-4.06, 8.12, 12.83], [-4.06, 8.12, 15.7], [-2.03, 10.15, 15.7], [-2.03, 10.15, 18.57], [-4.06, 8.12, 18.57], [-4.06, 8.12, 21.44], [-2.03, 10.15, 21.44], [-2.12, 10.12, 24.11], [-4.16, 8.14, 24.29], [-2.66, 8.31, 28.1], [-1.65, 10.42, 26.71], [-6.09, 6.1, 7.24], [-0.0, 0.02, 6.94], [-8.11, 4.07, 9.8], [-6.08, 6.1, 10.01], [-6.09, 6.09, 12.83], [0.0, 0.0, 12.83], [0.0, 0.0, 15.7], [-6.09, 6.09, 15.7], [-6.09, 6.09, 18.57], [0.0, 0.0, 18.57], [0.0, 0.0, 21.44], [-6.09, 6.09, 21.44], [-6.1, 6.07, 24.38], [-0.04, 0.11, 24.36], [-3.4, 12.16, 27.91], [-6.73, 6.69, 27.58], [2.03, 6.1, 7.24], [-0.0, 4.08, 6.94], [0.01, 4.07, 9.8], [2.04, 6.1, 10.01], [2.03, 6.09, 12.83], [0.0, 4.06, 12.83], [0.0, 4.06, 15.7], [2.03, 6.09, 15.7], [2.03, 6.09, 18.57], [0.0, 4.06, 18.57], [0.0, 4.06, 21.44], [2.03, 6.09, 21.44], [2.06, 6.03, 24.41], [-0.05, 3.99, 24.4], [-1.07, 4.25, 27.99], [2.87, 6.04, 27.58], [-2.03, 2.05, 7.24], [-0.0, 8.13, 6.94], [0.01, 8.13, 9.8], [-2.02, 2.04, 10.01], [-2.03, 2.03, 12.83], [0.0, 8.12, 12.83], [0.0, 8.12, 15.7], [-2.03, 2.03, 15.7], [-2.03, 2.03, 18.57], [0.0, 8.12, 18.57], [0.0, 8.12, 21.44], [-2.03, 2.03, 21.44], [-2.13, 1.98, 24.41], [0.12, 7.84, 24.97], [0.26, 7.25, 27.89], [-2.05, 1.55, 27.61], [-0.91, 3.41, 41.02], [-2.94, 4.43, 40.55], [-0.9, 3.41, 38.76], [-1.92, 1.38, 38.15], [-2.43, 2.91, 37.06], [-4.45, 3.92, 36.39], [-2.42, 2.9, 34.65], [-0.39, 1.89, 33.97], [-1.91, 1.39, 32.91], [-3.93, 2.39, 32.29], [-1.94, 1.41, 30.36], [-3.96, 2.41, 30.07], [1.12, 7.47, 41.02], [-0.91, 8.49, 40.55], [1.13, 7.47, 38.76], [0.11, 5.44, 38.15], [-0.4, 6.97, 37.06], [-2.42, 7.98, 36.39], [-0.38, 6.97, 34.65], [1.63, 5.97, 33.98], [0.11, 5.45, 32.9], [-1.92, 6.46, 32.35], [0.09, 5.46, 30.47], [-1.93, 6.46, 30.17], [0.11, 0.37, 41.02], [-1.92, 1.38, 40.55], [0.11, 0.37, 38.76], [3.15, 6.46, 38.15], [2.65, 7.98, 37.06], [0.62, 8.99, 36.39], [2.65, 7.98, 34.65], [-3.45, 11.02, 33.96], [3.15, 6.46, 32.9], [1.15, 7.48, 32.26], [3.13, 6.41, 30.36], [1.09, 7.46, 29.99], [-4.97, 5.44, 41.02], [1.12, 2.4, 40.55], [-4.96, 5.44, 38.76], [-5.98, 3.41, 38.15], [-6.49, 4.94, 37.06], [-0.39, 1.89, 36.39], [-6.49, 4.93, 34.65], [-4.45, 3.92, 33.98], [-5.98, 3.41, 32.9], [0.09, 0.37, 32.26], [-5.98, 3.42, 30.48], [0.12, 0.37, 30.06], [2.14, 4.43, 41.02], [0.11, 5.44, 40.55], [2.14, 4.43, 38.76], [1.12, 2.4, 38.15], [0.62, 3.92, 37.06], [-1.41, 4.93, 36.39], [0.62, 3.92, 34.65], [-5.47, 6.96, 33.99], [1.13, 2.39, 32.9], [-0.89, 3.4, 32.27], [1.18, 2.43, 30.37], [-0.88, 3.44, 30.03], [-2.94, 9.5, 41.02], [3.15, 6.46, 40.55], [-2.93, 9.5, 38.76], [-3.95, 7.47, 38.15], [-4.46, 8.99, 37.06], [1.63, 5.95, 36.39], [-4.46, 9.0, 34.66], [-2.43, 8.0, 34.0], [-3.96, 7.47, 32.93], [2.14, 4.44, 32.32], [-3.94, 7.45, 30.51], [2.15, 4.42, 30.13], [-3.95, 2.4, 41.02], [-5.98, 3.41, 40.55], [-3.95, 2.4, 38.76], [-0.91, 8.49, 38.15], [-1.41, 10.01, 37.06], [-3.44, 11.02, 36.39], [-1.41, 10.02, 34.65], [0.62, 8.99, 33.97], [-0.9, 8.49, 32.91], [-2.95, 9.5, 32.27], [-0.9, 8.48, 30.47], [-2.93, 9.49, 30.01], [-1.92, 6.46, 41.02], [-3.95, 7.47, 40.55], [-1.92, 6.46, 38.76], [-2.94, 4.43, 38.15], [-3.44, 5.95, 37.06], [-5.47, 6.96, 36.39], [-3.45, 5.94, 34.66], [-1.4, 4.92, 33.99], [-2.92, 4.42, 32.93], [-4.96, 5.44, 32.28], [-2.9, 4.46, 30.51], [-4.92, 5.46, 30.02]], "largest_force_eV_per_A": 0.04}, "notes_on_the_results": {"warnings": ["The joined cell has rearranged, moving an atom of Ag in AgBr by 1.7 Å, and another search could end elsewhere."]}, "run_times": ["structure search with the learned potential PET-MAD and D3 (176 atoms): 221 s on 16 vCPUs (AMD EPYC).", "r²SCAN+rVV10 potentials and edges of a bulk crystal in our DFT code (2 atoms): 5 s on 16 vCPUs (AMD EPYC).", "HSE06 band edges of a bulk crystal in our DFT code (2 atoms): 5 s on 16 vCPUs (AMD EPYC).", "r²SCAN+rVV10 relaxation of a slab in our DFT code, 3 runs (80 to 176 atoms): 67 to 766 s each on 16 vCPUs (AMD EPYC).", "r²SCAN+rVV10 single point of a slab in our DFT code (176 atoms): 234 s on 60 vCPUs (AMD EPYC).", "r²SCAN+rVV10 single point of a slab in our DFT code, 2 runs (80 to 96 atoms): 70 to 97 s each on 16 vCPUs (AMD EPYC)."]}